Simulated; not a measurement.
{"film": "amorphous Ga–Zn oxide (Ga:Zn = 1:5)", "defect": "an added O₂ molecule", "series": "O₂ molecules in amorphous Ga–Zn oxide (Ga:Zn = 1:5), from site to site", "method": "Plane-wave PAW DFT in our DFT code, at the one k-point (¼, ¼, ¼) and at the film's own fixed lattice. r²SCAN found the structures, with the middle of a smooth cutoff at 330 eV in the searches and then at 540 eV. HSE06, DD-PBE0 and HISS are single points at those structures, at 510 eV. DD-PBE0 has 1/ε∞ = 0.288 of exact exchange, by the film's calculated ε∞, and HISS is a double range-separated hybrid. An even number of electrons was relaxed without spin, and then tested for a lower magnetic state in r²SCAN, but not in the hybrids. \"HSE06, relaxed\" is no single point, but has each structure converged again in HSE06. At each charge DFT relaxed starting structures about the site. Where a first round of those gave a form of the wanted sort, with an even number of electrons, a learned potential proposed more. The lowest form of that sort was taken, which needn't be the lowest in the cell. Where hops were searched, it then settled, step by step, into any lower minimum that it reaches with its charge kept, either over less than 0.2 eV or, if that minimum is no hop away, by a way no higher than its lowest hop. The film wasn't annealed about it. The two added O stay bonded: as a molecule at 0, a superoxide at −1 and a peroxide at −2. Unlike other even forms, the molecule was relaxed with spin, as a triplet, and has to keep at least 1.4 of its spin of 2 on its own atoms. Two separate added O may lie lower, and so may the charge −4, as two oxide ions. The first starts lay within about 3.5 Å of the chosen O, and were followed wherever they relaxed to. No dispersion correction was added, which would lower a molecule's energy in the film. Its turning and rattling are treated as harmonic vibrations, which is crude in a wide void. A hop moves the defect by over 1.5 Å, or changes which anions are bonded to each other. It keeps its charge all the way, and in r²SCAN has a barrier back of at least 0.15 eV. Ways on which the charge leaves for a band weren't aimed at, and don't count. A hop may only cross the void that it's in, and leaving that can take several times as much, so the lowest doesn't show how mobile it is. It starts beside its cell's widest void, so the barriers to leaving that are probably higher than those between narrower places. Only the triplet's moves to other voids were aimed at, and at most sites only to those in which the molecule has at least 1.6 of its spin. That shuts out narrow voids, and any where it shares its spin with the film's O. A way counts if it keeps 1.4 at every minimum, though it may have less at a saddle. Splitting, or bonding to the film's O as a singlet, may be easier. A hop's barrier is r²SCAN's highest saddle over the start, with no zero-point energy or correction for images. Where it has several, those within 0.1 eV of that one were tested too, and some lower ones, as where its prefactor is large. Its rate adds the waiting time over any of them that lengthens the wait by a quarter or more in some method. An untested one may still be the slowest. A rate is along that one way, and counts no time in any minimum but the start. A hop's end may fall further. A single hop may be undone, so these aren't the activation energies of diffusion. Climbing-image nudged elastic bands (NEBs) ran towards the likeliest neighbouring minima. A saddle was sought at each hump, and any that converged was relaxed down both sides, until saddles, or NEBs with no hump, joined the two ends, or a few rounds had run. The lowest hops found are given, with each sort of end in turn. Rates are from harmonic transition-state theory with quantum modes and no thermal expansion, times Skodje and Truhlar's tunnelling factor for a parabolic barrier. A prefactor is one saddle's rate divided by exp(−barrier/kT), so it includes the zero-point energy, which the barrier leaves out. Every method's rate has r²SCAN's prefactor, in which any other mode within 15 cm⁻¹ of zero counts as 15. The modes are the whole cell's, at the lower cutoff. Structures and charges are r²SCAN's. A way that was still unjoined after a few rounds of NEBs was dropped, unless those put it under every joined hop, in which case more were run. In, Ga and Zn count as bonded to O, F or N within 2.65, 2.35 and 2.5 Å, and to Cl within 0.35 more. Two anions are bonded within 2.1 Å, or 2.3 with Cl. A metal's count of O leaves out an added O₂. Its bond to O is broken or made if it passes that length by 0.15 Å on both sides.", "film's_making": "The film is modelled by 7 cubic, periodic and stoichiometric cells of 150 atoms, with no surface and no hydrogen of their own. A learned potential cooled each from a melt, at 30 K/ps from 1,900 to 700 K, at no pressure. Most compositions were cooled more slowly, but those like this one then tend to crystallise. 1 more of this film's cells was dropped for beginning to crystallise. r²SCAN relaxed the cells to zero pressure, though a cube keeps a shear stress of about 1 GPa, and aged them: it put a vacancy (neutral, and +2) or a proton at each O, or a hydride beside each metal atom, relaxed, undid that and relaxed again, and kept any form that was over 0.04 eV lower with no O–O or metal–metal bond. A wider search can still find lower ones. A sputtered or ALD film isn't made so, and its structure may differ.", "known_errors": "At 14 sites of seven such defects in two compositions, r²SCAN's search was repeated with about twice the starts and paths. Two, of F and Cl in an O's place, found lower starts and hadn't ended. Of the others' 14 lowest barriers, eight stayed within 0.05 eV, and six fell, by 3 to 23%, so a lower hop is often missed. Converged again in cells four times as large, in r²SCAN at the lower cutoff, 13 barriers moved by 0.06 eV (root mean square; 4% of their mean), and one of them by about 20%. Another, which moves 26 atoms, didn't converge there. At the same structures, 94 r²SCAN barriers, none of them O₂'s, differed in VASP by 0.05 eV (root mean square; 4% of their mean), and the oxide ion's by 9%. Against the RPA at the same structures, 131 barriers of F, Cl, N₂ and the oxide ion differed by 8% in r²SCAN, 4% in HSE06, 5% in DD-PBE0 and 14% in HISS (root mean squares, over their mean of 1.3 eV). These defects' prefactors weren't tested, and nor was the harmonic approximation.", "lab_check": "We know of no measured barrier or rate that is surely this defect's, so these values are unchecked.", "cell": {"atoms": "Ga12 Zn60 O78", "side_Å": 12.29, "film's_density_g/cm³": 5.27}, "site": "cell 7, site 133, an O that was chosen beside its cell's widest void", "charges": [{"charge": "0", "start": {"it_is": "a triplet O₂ molecule", "bonds": ["O–O at 1.216 Å"], "its_anions": [{"atom": "O", "its_metals_(and_how_many_O_each_has)": "Zn at 2.29 Å (4 O)", "Bader_charge_e": -0.07, "spin": 0.89}, {"atom": "O", "its_metals_(and_how_many_O_each_has)": "Zn at 2.44 Å (4 O)", "Bader_charge_e": -0.11, "spin": 0.85}]}, "other_charges'_lowest_forms,_with_electrons_at_the_conduction_edge": {"−1": {"away_Å": 0.9, "over_this_start,_with_that_move_but_no_barrier_eV": {"r²SCAN": -0.59, "HSE06": -0.86, "DD-PBE0": -1.31, "HISS": -1.29}}, "−2": {"away_Å": 5.8, "over_this_start,_with_that_move_but_no_barrier_eV": {"r²SCAN": -1.12, "HSE06": -1.57, "DD-PBE0": -2.44, "HISS": -2.35}}}, "search": "12 relaxations at neighbouring places, 8 NEBs and 8 saddles, some of which may be the same", "hops": [{"hop": "O₂ moves to another place", "its_move_Å": 3.78, "saddles_on_the_way": 3, "film's_change": {"furthest_move": "O by 4.12 Å", "move_over_0.5_Å": "4 O and 1 Zn", "bonds_broken": "2 Zn–O", "bonds_made": "1 Zn–O"}, "saddle": {"its_unstable_mode_moves_most": "O", "bonds": ["O–O at 1.220 Å"], "its_anions": [{"atom": "O", "its_metals_(and_how_many_O_each_has)": "Zn at 2.44 Å (4 O)", "Bader_charge_e": -0.13, "spin": 0.85}, {"atom": "O", "its_metals_(and_how_many_O_each_has)": "Zn at 2.44 Å (4 O)", "Bader_charge_e": -0.08, "spin": 0.88}], "moving_O's_metals": "Zn at 2.44 Å (4 O)", "atoms_within_3.5_Å_of_the_moving_O_xyz": "O 0.00 0.00 0.00; O 0.83 0.14 0.88; Zn -0.51 2.32 -0.54; O -0.87 -2.36 0.10; O -2.04 1.27 -0.81; O 1.50 2.09 -0.46; Ga 0.61 -2.45 1.17; O 2.18 -2.00 0.16; Zn -0.69 -2.47 -1.87; O 0.36 -1.60 2.79; Ga -2.47 0.03 -2.09; Zn -2.68 -1.82 0.53; Ga 3.03 1.17 -0.81; O 2.66 -0.11 -2.09; O -1.21 -0.86 -3.10; Zn 1.54 2.74 1.44; Ga 2.34 -1.95 -1.67; Zn 1.03 0.21 3.31", "imaginary_wavenumber_cm⁻¹": 110}, "end": {"it_is": "a triplet O₂ molecule", "bonds": ["O–O at 1.224 Å"], "its_anions": [{"atom": "O", "its_metals_(and_how_many_O_each_has)": "Zn at 2.49 Å (4 O)", "Bader_charge_e": -0.12, "spin": 0.84}, {"atom": "O", "its_metals_(and_how_many_O_each_has)": "Zn at 2.40 Å (4 O)", "Bader_charge_e": -0.12, "spin": 0.84}]}, "end_over_the_start_eV": {"r²SCAN": 0.7, "HSE06": 0.72, "DD-PBE0": 0.7, "HISS": 0.65}, "barrier_eV": {"r²SCAN": 0.86, "HSE06": 0.85, "DD-PBE0": 0.83, "HISS": 0.77}, "barrier's_range_across_methods": {"eV": 0.09, "percent_of_their_mean": 11}, "zero-point_change_eV": 0.04, "rates": {"100 °C": {"prefactor_THz": 0.26, "log10_of_the_rate_per_second": {"r²SCAN": -0.2, "HSE06": 0.0, "DD-PBE0": 0.3, "HISS": 1.0}, "range_in_decades": 1.2}, "250 °C": {"prefactor_THz": 0.32, "log10_of_the_rate_per_second": {"r²SCAN": 3.2, "HSE06": 3.4, "DD-PBE0": 3.5, "HISS": 4.1}, "range_in_decades": 0.8}, "400 °C": {"prefactor_THz": 0.35, "log10_of_the_rate_per_second": {"r²SCAN": 5.1, "HSE06": 5.2, "DD-PBE0": 5.4, "HISS": 5.8}, "range_in_decades": 0.7}}, "notes": ["At the end, relaxing in HSE06 led to another structure, with a move of 1.9 Å, so that has no value."]}], "notes": ["In r²SCAN, HSE06, DD-PBE0 and HISS, another charge's lowest form lies under the top of every hop that was found, so it may sooner change its charge in a film that has free electrons. Doing so in place may take more.", "At the start, relaxing in HSE06 led to another structure, with a move of 1.0 Å, so that has no value."]}], "note_on_the_runs": "A run of rough relaxations has up to four, with the time of all and the steps of the longest.", "run_times": ["rough r²SCAN relaxations of a search, in our DFT code, 3 runs (152 atoms): 722 to 1,822 s each on 8 vCPUs (AMD EPYC 9755, Intel Xeon).", "rough r²SCAN bands, with their saddles and descents, in our DFT code, 8 runs (152 atoms): 749 to 6,567 s each on 8 vCPUs (AMD EPYC, AMD EPYC 9755).", "r²SCAN saddle search and single point, in our DFT code (152 atoms): 511 s on 16 vCPUs (AMD EPYC).", "single points in HSE06, DD-PBE0, HISS, with the search for lower states, in our DFT code, 2 runs (152 atoms): 128 to 162 s each on one H100.", "HSE06 saddle search and single point, in our DFT code (152 atoms): 88 s on one H100.", "r²SCAN relaxation and single point, in our DFT code (152 atoms): 398 s on 16 vCPUs (AMD EPYC).", "HSE06 relaxation and single point, in our DFT code (152 atoms): 97 s on one H100.", "the whole cell's rough r²SCAN force constants, by finite differences, in our DFT code, 3 runs (152 atoms): 228 to 273 s each on one H100.", "single points in r²SCAN, HSE06, DD-PBE0, HISS, with the search for lower states, in our DFT code, 3 runs (152 atoms): 189 to 225 s each on one H100."]}